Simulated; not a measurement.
{"formula": "BeHI", "space_group": "Cmc2_1", "property": "effective masses", "method": {"name": "r²SCAN+rVV10 without spin–orbit coupling or phonons, as the bare bands' conductivity masses, averaged over each edge's carriers at 300 K", "program": "The DFT code and BoltzTraP2 26.3.1", "known_error": "In our tests against HSE06 with spin–orbit coupling, r²SCAN's mean masses were 8% off for the electrons of 12 semiconductors and 13% off for the holes of nine, which were mostly too light."}, "notes": ["The layers lie in the ac plane.", "A carrier's mass is the harmonic mean over directions.", "The distance to the next band is the least at one k-point, among the states within 0.1 eV of the edge.", "Spin–orbit coupling on its heavy atoms can change the masses markedly.", "Coordinates of k are in the reciprocal axes of the conventional cell.", "The remaining notes are on the crystal's structure and ground state.", "The gap in r²SCAN+rVV10 is typically 20 to 30% too narrow, by our tests."], "values": {"electron_mass_mₑ": 0.52, "electron_masses_by_direction_mₑ": {"along a": 0.2, "along c": 2.4, "along b": 3.2}, "electron_mass_within_layers_mₑ": 0.37, "electron_density_of_states_mass_mₑ": 1.5, "effective_density_of_conduction_states_at_300_K_per_cm3": 4.5e+19, "conduction_bottom_at": "near k = (0, 1, 0.06)", "distance_to_the_next_conduction_band_eV": 0.46, "hole_mass_mₑ": 1.1, "hole_masses_by_direction_mₑ": {"along c": 0.47, "along a": 2.0, "along b": 8.2}, "hole_mass_within_layers_mₑ": 0.76, "hole_density_of_states_mass_mₑ": 2.5, "effective_density_of_valence_states_at_300_K_per_cm3": 9.7e+19, "valence_top_at": "near k = (0.44, 0, 0)", "distance_to_the_next_valence_band_eV": 0.07}, "structure": {"cell": {"a": 3.854, "b": 14.629, "c": 4.241}, "sites": [["Be", "4a", 0, 0.0489, 0], ["H", "4a", 0, 0.0352, 0.3334], ["I", "4a", 0, 0.3576, 0.3825]], "relaxed_in": "r²SCAN+rVV10", "starting_structure": "a guess, made by putting other elements into another crystal's structure, and relaxing or resizing it with learned potentials"}, "ground_state": {"method": "r²SCAN+rVV10", "program": "dft", "energy_above_hull_meV_per_atom": 0, "magnetic_order": "none"}, "run_times": {"this_property": ["r²SCAN+rVV10 single point with band energies, 3 runs (6 atoms, 72 k-points): from 5 s (bands at 1 k-point) to 9 s (bands at 57 k-points) on 4 vCPUs, summing to 23 s.", "r²SCAN+rVV10 single point with band energies, 4 runs (6 atoms, 72 k-points): from 7 s (bands at 256 k-points) to 15 s (bands at 320 k-points) on 16 vCPUs, summing to 38 s.", "BoltzTraP2, band interpolation and Boltzmann transport (6 atoms, 4 bands, 642 irreducible k-points): 31 s on 4 vCPUs (Intel Xeon).", "Together these used 14 vCPU-minutes."]}}